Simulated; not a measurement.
{"series": "Substitutional Pd at the ⟨100⟩ edge dislocation in bcc elements", "what_changes": "the host", "about": "These values are gathered from the members' own records, and the series may have further members that aren't given here. A pair of members is compared in the methods that have both. The methods disagree on it if two put it in opposite orders, each by more than any stated margin, and it's otherwise too close to tell if one is within that margin. Signs are counted likewise. A percentage is null where the mean size is within the margin. Agreement between methods doesn't show that they're right.", "quantities": [{"quantity": "the binding energy at the best place found, in eV (positive for attraction)", "methods_and_checks": ["Plane-wave PAW DFT, on periodic arrays of dislocations 1 to 4 nm apart. PBEsol relaxed the structures, or RPBE those of Fe, Co and Ni, and the other methods are single points. This kind of calculation narrowly missed its check against measurements. r²SCAN gave 9 of 13 bindings within a factor of 1.5 (median error 18%), while H in Al, N in Fe, O in Ta and Ag in Al were 36 to 70% too weak. Differences between like cases had 13 of 16 signs right, but a median error of 53%, where 50% was allowed. That covers only the hosts Al, Fe, Ni, Cu, Ag, Ta and W."], "members": [{"member": "Mo", "PBEsol": 1.28, "r²SCAN": 1.34, "RPBE": 1.18}, {"member": "Ta", "PBEsol": 0.78, "r²SCAN": 0.85, "RPBE": 0.77}, {"member": "W", "PBEsol": 1.72, "r²SCAN": 1.78, "RPBE": 1.59}], "agreement": {"margin": 0.03, "all methods": {"on_each_member's_sign": {"agree": 3, "disagree": 0}, "on_each_pair's_order": {"agree": 3, "disagree": 0}}, "r²SCAN against PBEsol": {"on_each_member's_sign": {"agree": 3, "disagree": 0}, "on_each_pair's_order": {"agree": 3, "disagree": 0}, "mean_difference": 0.0633, "mean_absolute_difference_as_percent_of_the_mean_size": 5.0, "mean_absolute_difference_in_changes_between_members_as_percent_of_their_mean_size": 1.1}, "RPBE against PBEsol": {"on_each_member's_sign": {"agree": 3, "disagree": 0}, "on_each_pair's_order": {"agree": 3, "disagree": 0}, "mean_difference": -0.08, "mean_absolute_difference_as_percent_of_the_mean_size": 6.3, "mean_absolute_difference_in_changes_between_members_as_percent_of_their_mean_size": 12.8}}}]}